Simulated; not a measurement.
{"property": "segregation of a dopant, solute or vacancy to a planar fault", "host": "W", "host_structure": "bcc", "fault": "top of the slip by 1/2[1 1 -1] on (1 1 2)", "guest": "Pd on a site of W", "series": ["Guests on sites of W at the top of the slip by 1/2[1 1 -1] on (1 1 2) in bcc W"], "definition": "A segregation energy is that of the cell with the guest at a site, less that with it at the reference, 11.1 Å from the fault's middle. A negative one means that the fault binds the guest. The crystal has slipped by 0.43 of the vector, where its energy is highest, so a negative one lowers the barrier to slip.", "method": "r²SCAN, with plane waves and PAW, in a fixed periodic cell of 102 sites, in which the faults lie 22 Å apart and the guest 9.0 Å from its images. The learned potential PET-MAD, which knows no charge, relaxed 15 starts, with the guest or its neighbours pushed off each site. r²SCAN relaxed every atom, from each ideal site, keeping each start's symmetry, with each atomic plane's centre held sideways. The plane waves faded out smoothly about a cutoff of 390 eV, with Gaussian smearing of 0.2 eV, and energies are taken to zero width. It was relaxed on 4×4×1 k-points, and its energy is on 7×7×2. The DFT code's search for lower electronic states ran on each final structure, on the coarser mesh, and included magnetic ones. PBEsol and RPBE repeated the main sites as single points on r²SCAN's structures, at 360 and 360 eV. The structures were scaled by 0.995 for PBEsol and 1.009 for RPBE, which brings the pure host to that functional's own volume. There is no spin–orbit coupling, and no vibration or temperature. Neighbours are listed out to 3.35 Å, or to 1.22 times the nearest one's distance if that is more.", "known_errors": "These segregation energies haven't been checked against measurements. Wider or longer cells, or denser k-meshes, moved the energies of ten substitutional solutes in nonmagnetic elemental metals by 0.005 eV (5%) on average, and at most by 0.02. Larger cells weren't tried in compounds. A search with three times the starts and no symmetry changed one of 13 cases drawn at random, none of them an interstitial, by over 0.01 eV. That was Ni in TiN, by 0.06, which can leave its site in several directions. A metal's expansion is an estimate, corrected by the finer mesh's stress and a guessed stiffness, and can differ by 0.05 Å from its relaxed structure's.", "segregation_energy_on_the_site_nearest_the_fault's_middle_eV": {"r2SCAN": -1.317, "PBEsol": -1.255, "RPBE": -1.215}, "agreement": "The methods agree on the sign. They span 0.102, or 8% of their mean size.", "sites": [{"height_ang": -0.75, "segregation_energy_eV": {"r2SCAN": -1.317, "PBEsol": -1.255, "RPBE": -1.215}, "r2SCAN": {"without_the_guest": {"neighbours_ang": "2 W at 2.713, 5 W at 2.743, 1 W at 2.869, 3 W at 3.168", "bader_charge_e": -0.03}, "neighbours_ang": "1 W at 2.695, 2 W at 2.712, 2 W at 2.745, 1 W at 2.814, 1 W at 2.855, 1 W at 2.864, 2 W at 3.101, 1 W at 3.114", "move_off_the_site_ang": 0.05, "bader_charge_e": -0.8, "segregation_on_the_coarser_mesh_eV": -1.359}}, {"height_ang": -2.04, "segregation_energy_eV": {"r2SCAN": -0.839, "PBEsol": -0.774, "RPBE": -0.758}, "r2SCAN": {"without_the_guest": {"neighbours_ang": "1 W at 2.736, 4 W at 2.743, 2 W at 2.747, 1 W at 2.869, 1 W at 3.162, 4 W at 3.169", "bader_charge_e": 0.03}, "neighbours_ang": "3 W at 2.762, 2 W at 2.781, 2 W at 2.796, 1 W at 2.816, 1 W at 3.101, 1 W at 3.108, 1 W at 3.173, 2 W at 3.182", "move_off_the_site_ang": 0.07, "bader_charge_e": -0.78, "segregation_on_the_coarser_mesh_eV": -0.873}}, {"height_ang": -3.34, "segregation_energy_eV": {"r2SCAN": -0.122}, "r2SCAN": {"without_the_guest": {"neighbours_ang": "1 W at 2.732, 2 W at 2.738, 5 W at 2.745, 1 W at 3.158, 2 W at 3.163, 3 W at 3.170", "bader_charge_e": 0.01}, "neighbours_ang": "1 W at 2.746, 3 W at 2.763, 2 W at 2.768, 1 W at 2.783, 1 W at 2.791, 1 W at 3.113, 1 W at 3.122, 1 W at 3.127, 1 W at 3.139, 1 W at 3.151, 1 W at 3.157", "move_off_the_site_ang": 0.03, "bader_charge_e": -0.77, "segregation_on_the_coarser_mesh_eV": -0.132}}, {"height_ang": -9.8, "segregation_energy_eV": {"r2SCAN": 0.022}, "r2SCAN": {"without_the_guest": {"neighbours_ang": "8 W at 2.744, 6 W at 3.169", "bader_charge_e": 0.0}, "neighbours_ang": "3 W at 2.769, 3 W at 2.774, 2 W at 2.779, 2 W at 3.132, 3 W at 3.138, 1 W at 3.144", "move_off_the_site_ang": 0.01, "bader_charge_e": -0.77, "segregation_on_the_coarser_mesh_eV": 0.024}}, {"height_ang": -11.09, "role": "the reference", "stands_at_eV": 0.0, "r2SCAN": {"without_the_guest": {"neighbours_ang": "8 W at 2.744, 6 W at 3.169", "bader_charge_e": 0.0}, "neighbours_ang": "6 W at 2.772, 2 W at 2.776, 2 W at 3.133, 4 W at 3.138", "move_off_the_site_ang": 0.0, "bader_charge_e": -0.78}}], "relaxation_volume_at_the_reference_from_the_cell's_pressure_r2SCAN_ang3": -0.6, "clean_fault_r2SCAN": {"energy_mJ_per_m2": 2019, "expansion_along_the_normal_ang": 0.19, "volume_for_each_site_ang3": 16.05}, "perfect_crystal_r2SCAN": {"space_group": "Im-3m (229)", "unstrained_cell_to_which_the_indices_refer": {"a_ang": 3.169, "b_ang": 3.169, "c_ang": 3.169, "alpha": 90.0, "beta": 90.0, "gamma": 90.0}, "bulk_modulus_at_fixed_shape_and_sites_GPa": 319}, "structures_r2SCAN": {"about": "The atoms are those nearest the guest, in Å from it, with z along the fault's normal.", "cell_ang": [[0.0, -8.963, 0.0], [8.233, 4.482, 0.0], [0.65, -2.241, 22.181]], "at_a_height_of_-0.75_ang": ["Pd 0.000 0.000 0.000", "W 0.898 -0.004 -2.541", "W -0.300 2.222 1.521", "W -0.299 -2.228 1.519", "W -0.935 2.265 -1.232", "W -0.933 -2.270 -1.233", "W 2.813 -0.004 0.041", "W -2.855 -0.007 0.044", "W 0.634 -0.004 2.793", "W 1.799 2.209 -1.221", "W 1.798 -2.216 -1.221", "W -1.833 -0.004 -2.517", "W -2.114 -0.003 2.847", "W 2.456 2.270 1.561", "W 2.459 -2.278 1.560", "W -3.012 2.228 1.545", "W -3.008 -2.237 1.545", "W 3.363 -0.005 2.809", "W -0.018 2.235 -3.815", "W -0.018 -2.243 -3.816", "W 3.642 -0.004 -2.539", "W -3.665 2.234 -1.247", "W -3.666 -2.245 -1.250", "W -0.005 -4.485 0.036", "W -1.196 2.235 4.121", "W -1.196 -2.242 4.121", "W 1.542 2.234 4.127", "W 1.543 -2.242 4.126"], "at_the_reference": ["Pd 0.000 0.000 0.000", "W 0.914 2.266 1.307", "W -0.914 -2.266 -1.307", "W 0.916 -2.266 1.307", "W -0.916 2.266 -1.307", "W 0.922 0.000 -2.616", "W -0.922 0.000 2.616", "W 2.776 0.000 0.000", "W -2.776 0.000 0.000", "W 1.811 0.000 2.557", "W -1.811 0.000 -2.557", "W 1.817 -2.216 -1.279", "W -1.817 2.216 1.279", "W 1.818 2.216 -1.280", "W -1.818 -2.216 1.280", "W 3.647 -2.239 1.296", "W -3.647 2.239 -1.296", "W 3.647 2.239 1.295", "W -3.647 -2.239 -1.295", "W -3.657 0.000 2.585", "W 3.657 0.000 -2.585", "W 0.000 2.240 -3.880", "W 0.000 -2.240 3.880", "W 0.000 -2.240 -3.880", "W 0.000 2.240 3.880", "W 0.000 4.482 0.000"]}, "run_times": ["r²SCAN relaxation of the perfect crystal, in the DFT code (1 atoms): 11 s on 8 vCPUs (AMD EPYC).", "r²SCAN single points of the perfect crystal, in the DFT code (17 atoms): 306 s on 8 vCPUs (AMD EPYC).", "r²SCAN relaxations and single points along a slip, in the DFT code, 2 runs (17 atoms): 165 to 1,400 s each on 16 vCPUs (AMD EPYC).", "a search of a guest's sites and forms on the learned potential PET-MAD (102 atoms): 23 s on 16 vCPUs (Intel Xeon).", "r²SCAN runs of the wide cell without a guest, in the DFT code, 2 runs (102 atoms): 106 to 457 s each on 16 vCPUs (AMD EPYC).", "r²SCAN relaxation and single point of a guest at one site, in the DFT code, 5 runs (102 atoms): 1,291 to 2,782 s each on 16 vCPUs (AMD EPYC, AMD EPYC 9755, Intel Xeon 6975P-C).", "PBEsol search for the perfect crystal's volume, in the DFT code (1 atoms): 5 s on 8 vCPUs (AMD EPYC).", "PBEsol single points on r²SCAN's structures, in the DFT code, 3 runs (102 atoms): 587 to 889 s each on 16 vCPUs (AMD EPYC, AMD EPYC 9755).", "RPBE search for the perfect crystal's volume, in the DFT code (1 atoms): 5 s on 8 vCPUs (AMD EPYC).", "RPBE single points on r²SCAN's structures, in the DFT code, 3 runs (102 atoms): 635 to 968 s each on 16 vCPUs (AMD EPYC, AMD EPYC 9755, Intel Xeon)."]}